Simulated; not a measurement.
{"series": "Pairs of a vacancy of La with a defect on a site of Al in rhombohedral LaAlO3, at the charge -1", "what_changes": "the partner", "about": "These values are gathered from the members' own records, and the series may have further members that aren't given here. A pair of members is compared in the methods that have both. The methods disagree on it if two put it in opposite orders, each by more than any stated margin, and it's otherwise too close to tell if one is within that margin. Signs are counted likewise. A percentage is null where the mean size is within the margin. Agreement between methods doesn't show that they're right.", "quantities": [{"quantity": "the relaxation volume with the Fermi level tied to the valence band's edge, in Å³", "methods_and_checks": ["Plane-wave PAW DFT, from supercells' stresses, with each method on its own lattice. Against measurements, and as a share of their mean size, HSE06 missed the volumes of 12 dopants in Si, Ge, GaAs and diamond by 20% on average, the pressure shifts of 16 levels in Si, Ge, GaAs and InP by 19%, and the traceless dipoles of 6 defects in Si and diamond by 26%, with every clear sign right. Most of those levels' shifts are largely the band's own. No other host was checked, and so no oxide or nitride."], "members": [{"member": "Hf on a site of Al", "HSE06": 14.3, "DD-r²SCAN": 14.4, "HSEsol": 14.1}, {"member": "Si on a site of Al", "HSE06": -6.2, "DD-r²SCAN": -5.9, "HSEsol": -6.0}], "agreement": {"margin": 0.7, "all methods": {"on_each_member's_sign": {"agree": 2, "disagree": 0}, "on_each_pair's_order": {"agree": 1, "disagree": 0}}, "DD-r²SCAN against HSE06": {"on_each_member's_sign": {"agree": 2, "disagree": 0}, "on_each_pair's_order": {"agree": 1, "disagree": 0}, "mean_difference": 0.2, "mean_absolute_difference_as_percent_of_the_mean_size": 2.0, "mean_absolute_difference_in_changes_between_members_as_percent_of_their_mean_size": 1.0}, "HSEsol against HSE06": {"on_each_member's_sign": {"agree": 2, "disagree": 0}, "on_each_pair's_order": {"agree": 1, "disagree": 0}, "mean_difference": 0.0, "mean_absolute_difference_as_percent_of_the_mean_size": 2.0, "mean_absolute_difference_in_changes_between_members_as_percent_of_their_mean_size": 2.0}}}]}